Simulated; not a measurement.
{"material": "Im-3m Ta(110) on P-43m Cu₃VSe₄(110)", "family": "metals on semiconductors and insulators", "design": {"substrate": "Cu3VSe4", "film": "Ta", "fit": 1}, "method": "One abrupt interface between two stoichiometric slabs in vacuum, at 0 K, with the film strained to the substrate. Indices are on the axes of each space group's standard setting. Each crystal was relaxed beforehand in r²SCAN+rVV10 in VASP. The learned potential PET-MAD ranked its faces and endings, and with D3 chose the arrangement, and but for magnetic metals and some other magnets set the film's thinning and inner displacements and each slab's far face, which DFT holds as they are. r²SCAN+rVV10 in our DFT code (PAW, 480 eV, dipole correction) relaxed up to 6 Å on each side of the interface, and the same atoms of each slab alone, for up to three pairs of endings. The values are those of the pair with the highest work of separation less the cost of its two cuts, which is the potential's less what the bare slabs gain in DFT. Band edges are those of the unstrained bulk crystals in HSE06, plus any spin–orbit shift from r²SCAN in VASP, lined up by the atoms' potentials in each slab's middle, and followed to the interface along any field there.", "check_against_measurements": {"summary": "The barriers were compared with published measurements on 249 pairs, whatever face was measured and with a pair's two barriers related by its measured gap, and were 0.45 eV off for electrons and 0.53 for holes (root mean square), with the largest misses on wide gaps. Their differences between two substrates under one metal beat predicting none, though for electrons only narrowly without the gaps of over 5 eV, but those between two metals on one substrate didn't: they were 0.44 eV off against 0.38, though 70% of those measured at 0.2 eV or more had the right sign. The works were compared with those of 62 pairs, mostly from liquid drops on ceramics or glass and then raised by 28% (the median by which the solid metals' calculated surface energies exceed their liquids' measured surface tensions), and were 0.76 J/m² too high on average, most of all on nitrides, SiC and diamond, and their differences were worse than predicting none (1.04 against 0.54 J/m²). The dipole is unchecked. Where two metals' barriers were calculated to differ by 0.65 eV or more, the measured difference was typically a third of that, so a ranking of metals is the calculation's, and may not hold in real contacts. The 25 electron barriers that were calculated at 0.6 eV or less, with 1.5 eV or more for holes, were 0.5 eV too low on average. About a fifth of the library was added after this comparison: most of its magnets, ordered alloys and semimetals, every crystal of over 24 atoms, and those with Pr, Nd or a noble gas. Eleven electron barriers with those metals, seven of them Cr's, were then 0.77 eV off, or 0.43 without Cr on BN, which was 2.2 eV too low. Three more were stopped unfinished.", "properties": {"electron barrier": {"bar": "missed, with an error in a change of substrate of 0.63 eV, against a bar of 0.40 and 1.31 for predicting no change", "least_change_taken_as_resolved": "0.65 eV"}, "hole barrier": {"bar": "missed, with an error in a change of substrate of 0.80 eV, against a bar of 0.40 and 1.71 for predicting no change", "least_change_taken_as_resolved": "0.8 eV"}}, "failed": {"a barrier's change between two metals on one substrate": "an error of 0.44 eV, against a bar of 0.40 and 0.38 for predicting no change", "work of separation": "an error in a change of 1.04 J/m², against a bar of 0.45 and 0.54 for predicting no change"}}, "known_limit": "Against measurements of liquid metals on crystals with a gap, this method's works of separation did worse than predicting no change. They are those of ideal, clean faces, and can be many times the measured ones, above all on diamond, SiC and nitrides.", "warnings": ["Nothing tests how far the two crystals would react in time, or whether this interface could be grown. Other faces, endings or oxygen contents can give very different values."], "caution": "Some of these results are doubtful; see the notes after them.", "substrate": {"formula": "Cu3VSe4", "space_group": "P-43m", "lattice_lengths_A": [5.546, 5.546, 5.546], "face": "(110)", "cells_in_the_ending": 1, "outer_planes_before_relaxing": "CuSe, CuVSe₂ at 2.0 Å (the cut goes through a plane of Cu₂Se₂, and leaves it partly filled, with CuSe)", "on_the_relaxed_bare_face": "each element's outermost atom lies at a depth of 0.0 Å for Se, 0.3 Å for Cu and 1.9 Å for V", "hse06_gap_eV": 1.7, "r2scan_rvv10_gap_without_spin_orbit_coupling_eV": 0.99, "spin_orbit_coupling_included": true, "bare_ionisation_energy_eV": 5.08, "bare_electron_affinity_eV": 3.38}, "film": {"formula": "Ta", "space_group": "Im-3m", "lattice_lengths_A": [3.294, 3.294, 3.294], "face": "(110)", "cells_in_the_ending": 1, "outer_planes_before_relaxing": "Ta, Ta at 2.3 Å", "note": "The lattice lengths are the unstrained crystal's, and the bare levels the strained film's.", "bare_work_function_eV": 5.07}, "fit": "6 cells of Ta(110) on 1 of Cu₃VSe₄(110), with [1-1-1] along [001], in 43.5 Å² and 78 atoms; the film is strained by −2.8% and −2.8% in the plane and +3.1% along its normal", "values": {"electron_barrier_eV": 0.35, "hole_barrier_eV": 1.35, "work_of_separation_J_per_m2": 2.66, "shortest_distance_across_A": 2.53, "interface_dipole_eV": 1.34}, "standard_errors": {}, "definitions": {"electron_barrier_eV": "The substrate's conduction edge less the Fermi level.", "hole_barrier_eV": "The Fermi level less the substrate's valence edge.", "work_of_separation_J_per_m2": "The energy to part the interface into two relaxed slabs, with the film still strained.", "shortest_distance_across_A": "The shortest distance between an atom of the substrate and one of the film.", "interface_dipole_eV": "How far joining raises the film's levels against the substrate's, from where a common vacuum level puts them."}, "search": ["the learned potential PET-MAD, with D3's dispersion, relaxed 32 placings, and has a work of separation of 2.91 J/m² for this one", "Cu₃VSe₄ ends, before relaxing and in one cell of its face, in CuSe, CuVSe₂ at 2.0 Å (the cut goes through a plane of Cu₂Se₂, and leaves it partly filled, with CuSe)"], "other_endings": [], "bonding": "shortest distance across 2.53 Å (Ta–Se, the film's atom first); contacts within 1.17 times their covalent radii and 0.7 Å of both atoms' shortest: Ta–Se 23.0 per nm² at 2.53–3.02 Å, Ta–V 9.2 per nm² at 2.58–3.14 Å, Ta–Cu 9.2 per nm² at 2.63–3.22 Å", "structure": {"cell_A": [[5.546, 0.0, 0.0], [0.0, 7.844, 0.0], [0.0, 0.0, 48.0]], "symbols": "Cu Se Cu V Se Se Se Cu Cu Se Cu V Se Se Se Cu Cu Se Cu V Se Se Se Cu Cu Se Cu V Se Se Se Cu Cu Se Cu V Se Se Se Cu Cu Se Cu V Se Se Se Cu Ta Ta Ta Ta Ta Ta Ta Ta Ta Ta Ta Ta Ta Ta Ta Ta Ta Ta Ta Ta Ta Ta Ta Ta Ta Ta Ta Ta Ta Ta", "substrate_atoms": 48, "positions_from_the_learned_potential_A": [[3.09, 2.01, 7.8], [4.11, 0.02, 7.34], [5.54, 0.0, 9.24], [2.76, 7.82, 9.27], [1.38, 1.98, 9.32], [1.46, 5.95, 9.19], [4.13, 7.82, 11.18], [2.73, 5.87, 11.21], [2.79, 1.95, 11.24], [4.13, 3.93, 11.27], [0.0, 3.92, 13.19], [2.77, 3.92, 13.19], [1.42, 5.84, 13.19], [1.42, 2.0, 13.19], [4.13, 3.92, 15.11], [2.77, 1.96, 15.15], [2.77, 5.88, 15.15], [4.13, 0.0, 15.19], [0.0, 0.0, 17.11], [2.77, 0.0, 17.11], [1.42, 1.92, 17.11], [1.42, 5.92, 17.11], [4.13, 0.0, 19.03], [2.77, 5.88, 19.07], [2.77, 1.96, 19.07], [4.13, 3.92, 19.11], [0.0, 3.92, 21.03], [2.77, 3.92, 21.03], [1.42, 5.84, 21.03], [1.42, 2.0, 21.03], [4.13, 3.92, 22.95], [2.77, 1.96, 22.99], [2.77, 5.88, 22.99], [4.13, 0.0, 23.04], [0.0, 0.0, 24.96], [2.77, 0.0, 24.96], [1.42, 1.92, 24.96], [1.42, 5.92, 24.96], [4.18, 7.77, 26.81], [2.58, 5.96, 27.07], [3.07, 2.08, 26.73], [4.2, 4.19, 26.91], [1.21, 3.79, 26.68], [3.06, 3.73, 29.04], [1.26, 6.67, 29.01], [3.5, 1.31, 29.33], [0.73, 3.17, 29.13], [4.46, 5.96, 29.01], [2.77, 7.55, 40.66], [1.84, 6.25, 38.38], [2.76, 7.56, 35.96], [1.81, 6.25, 33.52], [2.69, 7.52, 31.11], [3.69, 4.94, 40.66], [2.77, 3.63, 38.38], [3.69, 4.94, 35.96], [2.79, 3.63, 33.6], [3.67, 4.94, 31.3], [4.62, 2.32, 40.66], [3.69, 1.02, 38.38], [4.61, 2.33, 35.96], [3.68, 1.01, 33.54], [4.74, 2.4, 31.24], [5.54, 7.55, 40.66], [4.61, 6.25, 38.38], [5.54, 7.56, 35.96], [4.61, 6.27, 33.54], [5.47, 7.58, 31.13], [0.92, 4.94, 40.66], [5.54, 3.63, 38.38], [0.91, 4.94, 35.96], [0.02, 3.66, 33.58], [0.91, 4.96, 31.05], [1.84, 2.32, 40.66], [0.92, 1.02, 38.38], [1.84, 2.33, 35.96], [0.91, 1.01, 33.54], [1.95, 2.31, 31.3]], "relaxed_positions_A": [[3.09, 2.01, 7.8], [4.11, 0.02, 7.34], [5.54, 0.0, 9.24], [2.76, 7.82, 9.27], [1.38, 1.98, 9.32], [1.46, 5.95, 9.19], [4.13, 7.82, 11.18], [2.73, 5.87, 11.21], [2.79, 1.95, 11.24], [4.13, 3.93, 11.27], [0.0, 3.92, 13.19], [2.77, 3.92, 13.19], [1.42, 5.84, 13.19], [1.42, 2.0, 13.19], [4.13, 3.92, 15.11], [2.77, 1.96, 15.15], [2.77, 5.88, 15.15], [4.13, 0.0, 15.19], [0.0, 0.0, 17.11], [2.77, 0.0, 17.11], [1.42, 1.92, 17.11], [1.42, 5.92, 17.11], [4.13, 0.0, 19.03], [2.77, 5.88, 19.07], [2.77, 1.96, 19.07], [4.13, 3.92, 19.11], [0.0, 3.92, 21.03], [2.77, 3.92, 21.03], [1.42, 5.84, 21.03], [1.42, 2.0, 21.03], [4.13, 3.92, 22.95], [2.77, 1.96, 22.99], [2.77, 5.88, 22.99], [4.13, 0.0, 23.04], [0.0, 0.0, 24.96], [2.77, 0.0, 24.96], [1.42, 1.92, 24.96], [1.42, 5.92, 24.96], [4.17, 7.81, 26.8], [2.62, 5.94, 27.1], [3.07, 2.09, 26.72], [4.22, 4.18, 26.95], [1.21, 3.8, 26.75], [3.03, 3.74, 29.13], [1.27, 6.63, 29.02], [3.53, 1.26, 29.4], [0.71, 3.09, 29.16], [4.49, 5.93, 29.04], [2.77, 7.54, 40.71], [1.84, 6.24, 38.43], [2.76, 7.55, 36.01], [1.8, 6.23, 33.58], [2.66, 7.49, 31.17], [3.69, 4.93, 40.71], [2.76, 3.62, 38.43], [3.69, 4.93, 36.01], [2.78, 3.62, 33.68], [3.66, 4.93, 31.33], [4.61, 2.31, 40.71], [3.69, 1.01, 38.43], [4.61, 2.32, 36.01], [3.67, 0.98, 33.63], [4.72, 2.38, 31.33], [5.54, 7.54, 40.71], [4.61, 6.24, 38.43], [5.54, 7.55, 36.01], [4.59, 6.24, 33.6], [5.44, 7.56, 31.15], [0.92, 4.93, 40.71], [5.54, 3.62, 38.43], [0.91, 4.93, 36.01], [0.02, 3.65, 33.64], [0.9, 4.94, 31.1], [1.84, 2.31, 40.71], [0.92, 1.01, 38.43], [1.84, 2.32, 36.01], [0.9, 1.01, 33.62], [1.93, 2.29, 31.32]], "largest_force_eV_per_A": 0.032}, "notes_on_the_results": {"warnings": ["Cu₃VSe₄'s bare levels, and so the dipole, are those of its partly filled plane, and may be far from a real surface's. So may the line-up, where the crystals hardly bond.", "The joined cell has rearranged, moving an atom of Se in Cu₃VSe₄ by 2.8 Å, and another search could end elsewhere.", "The crystals have begun to react or mix, and the values include that. These atoms have lost at least half of their shortest bonds to their own crystal, and are bonded to the other: 1 Se of Cu₃VSe₄ (from Cu to Ta)."]}, "run_times": ["structure search with the learned potential PET-MAD and D3 (78 atoms): 110 s on 16 vCPUs (Intel Xeon).", "r²SCAN+rVV10 potentials and edges of a bulk crystal in our DFT code (8 atoms): 6 s on 16 vCPUs (Intel Xeon).", "HSE06 band edges of a bulk crystal in our DFT code (8 atoms): 11 s on 16 vCPUs (Intel Xeon).", "r²SCAN+rVV10 relaxation of a slab in our DFT code, 3 runs (30 to 78 atoms): 49 to 215 s each on 16 vCPUs (AMD EPYC).", "r²SCAN+rVV10 single point of a slab in our DFT code, 3 runs (30 to 78 atoms): 33 to 307 s each on 16 vCPUs (AMD EPYC)."]}